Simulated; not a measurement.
{"formula": "BaPt2Si2", "space_group": "C2/c", "property": "plasma frequency and Fermi velocity", "method": {"name": "r²SCAN", "program": "The DFT code and BoltzTraP2 26.3.1", "known_error": "In our tests on 28 metals, its plasma frequencies missed the measured ones by 13% in the median and were mostly too high, most of all in the magnets Fe and FeSn, at 1.7 and 2.6 times the measured."}, "notes": ["BoltzTraP2 interpolated the bands from 2001 irreducible k-points. The sums over the Fermi surface are at 300 K, without spin–orbit coupling. The plasma frequency is Drude's, unscreened. All electrons are taken to have one mean free path λ, which isn't calculated. Correlations that make electrons heavier are left out."], "values": {"plasma_frequency_eV": 2.79, "rms_fermi_velocity_1e5_m_per_s": 4.6, "resistivity_times_mean_free_path_1e-16_ohm_m2": 30.5, "lowest_plasma_frequency_eV": 2.37, "highest_plasma_frequency_eV": 3.03, "resistivity_times_mean_free_path_along_best_axis_1e-16_ohm_m2": 26.7, "resistivity_times_mean_free_path_along_worst_axis_1e-16_ohm_m2": 41.1}, "structure": {"cell": {"a": 10.798, "b": 6.907, "c": 7.775, "beta": 131.99}, "sites": [["Ba", "4e", 0, 0.1188, 0.25], ["Pt", "8f", 0.1212, 0.3998, 0.7097], ["Si", "8f", 0.1771, 0.3422, 0.0653]], "relaxed_in": "r²SCAN", "starting_structure": "a guess, made by putting other elements into another crystal's structure, and relaxing or resizing it with learned potentials"}, "ground_state": {"method": "r²SCAN", "program": "dft", "energy_above_hull_meV_per_atom": 0, "magnetic_order": "none"}, "notes_on_the_results": {"notes": ["The plasma frequency is 3.03 eV at 2° from a, 2.94 along b and 2.37 at 2° from the normal to the ab plane, with a root mean square of 2.79. On their own k-mesh, these sums have 0.30 states per eV and atom at the Fermi level.", "The resistivity times λ is 26.7 × 10⁻¹⁶ Ω m² at 2° from a, 27.3 along b and 41.1 at 2° from the normal to the ab plane, with a harmonic mean of 30.5."]}, "run_times": {"this_property": ["r²SCAN single point with band energies, 8 runs (10 atoms, 6×6×6 k-mesh): from 12 s (bands at 106 k-points) to 36 s (bands at 1,001 k-points) on 16 vCPUs (AMD EPYC), summing to 3.0 min.", "BoltzTraP2, band interpolation and Boltzmann transport, 4 runs (10 atoms, 4 bands): from 3 s (106 irreducible k-points) to 16 s (2,001 irreducible k-points) on 4 vCPUs (Intel Xeon), summing to 27 s.", "Together these used 50 vCPU-minutes."]}}